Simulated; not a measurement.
{"formula": "SrLa2TeO7", "space_group": "P2_1/c", "property": "band gap", "method": {"name": "HSE06, without phonons or spin–orbit coupling, but for the values that name the coupling", "program": "dft", "known_error": "In our tests on crystals other than halides to which it gave 4 to 6 eV, HSE06 missed 14 measured band gaps by 0.4 eV on average, nearly always too narrow, and 28 edges of absorption by as much, either way."}, "notes": ["HSE06's band edges were sought on its k-mesh, at points where the ground state's bands lie at or near their edges, and where its own levels pointed to a narrower gap. So a place that symmetry doesn't fix is usually taken from those bands, and is only rough.", "The change that spin–orbit coupling makes to the gap is from HSE06 made self-consistent with it.", "Coordinates of k are in the reciprocal axes of the conventional cell."], "values": {"band_gap_eV": 4.82, "gap_type": "indirect", "valence_top_at": "near k = (0.5, 0.14, 0)", "conduction_bottom_at": "Γ", "least_direct_gap_eV": 4.91, "least_direct_gap_at": "Γ", "band_gap_with_spin_orbit_eV": 4.81, "least_direct_gap_with_spin_orbit_eV": 4.9}, "structure": {"cell": {"a": 8.896, "b": 5.767, "c": 12.8, "beta": 105.25}, "sites": [["Sr", "4e", 0.0079, 0.0266, 0.3626], ["La", "4e", 0.298, 0.5191, 0.4203], ["La", "4e", 0.4319, 0.0084, 0.6303], ["Te", "4e", 0.2131, 0.0395, 0.1655], ["O", "4e", 0.002, 0.5387, 0.337], ["O", "4e", 0.1819, 0.2529, 0.5397], ["O", "4e", 0.1969, 0.7338, 0.5753], ["O", "4e", 0.2403, 0.1735, 0.7475], ["O", "4e", 0.2587, 0.6327, 0.8003], ["O", "4e", 0.435, 0.0455, 0.1778], ["O", "4e", 0.4929, 0.24, 0.4907]], "relaxed_in": "r²SCAN", "starting_structure": "a guess, made by putting other elements into another crystal's structure, and relaxing or resizing it with learned potentials"}, "ground_state": {"method": "r²SCAN", "program": "dft", "energy_above_hull_meV_per_atom": 0, "band_gap_eV": 3.76, "band_gap_with_spin_orbit_eV": 3.76, "magnetic_order": "none"}, "run_times": {"this_property": ["HSE06 single point with band energies, 2 runs (44 atoms): 22 s (9 k-points, bands at 1 k-point) and 69 s (12 k-points, bands at 7 k-points) on 16 vCPUs (AMD EPYC).", "HSE06+SOC single point with band energies (44 atoms, 9 k-points, bands at 1 k-point): 2.7 min on 32 vCPUs (AMD EPYC).", "Together these used 1.8 vCPU-hours."]}}